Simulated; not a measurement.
{"formula": "FrMnSe2", "space_group": "C2/c", "property": "relaxed structure and formation energy", "method": {"name": "r²SCAN+rVV10", "program": "dft", "known_error": "On compounds with a large volume per atom in our tests, it missed measured formation enthalpies by 0.06 eV per atom and volumes by 1.7% on average."}, "notes": ["DFT took every step of the relaxation. No distortion of lower symmetry was looked for, except any that an order of spins or orbitals brings, so the crystal may be unstable against one.", "The values with spin–orbit coupling rest on a further run, with no atom moved and the spins started along c. All the others leave it out.", "The hull is built from a list of measured and predicted phases of these elements, in the same method. Most of those were relaxed by a learned potential and then loosely by DFT, which in a few left the potential's cell as it was.", "Nearly all the compounds of Fr from which the hull is built are copies of like elements' compounds, so a missing competing phase is likelier than usual.", "Francium has no stable isotope, so this crystal is radioactive.", "Its gap is called direct or indirect in the zone of the magnetic cell, which is twice as large as the crystal's primitive cell and folds its bands.", "Without a U, the gap in r²SCAN+rVV10 of a compound with moments on an open d shell can be several times too narrow.", "r²SCAN+rVV10 can choose the wrong magnetic order, or give one to a crystal that really has none."], "caution": "Some of these results are doubtful; see the notes after them.", "values": {"formation_energy_eV_per_atom": -1.048, "energy_above_hull_meV_per_atom": 55, "band_gap_eV": 0.51, "gap_is_direct": false, "least_direct_gap_eV": 0.57, "density_g_per_cm3": 5.42, "volume_Å3_per_atom": 33.41, "magnetic_order": "antiferromagnetic", "kind_of_order_is_decided_in_this_method": true, "net_moment_μB_per_formula_unit": 0.0, "formation_energy_with_spin_orbit_eV_per_atom": -1.049, "band_gap_with_spin_orbit_eV": 0.51, "dimensions_of_bonding": 3, "is_polar": false, "nearest_neighbours_Å": {"Mn–Se": 2.39, "Fr–Se": 3.74}, "neighbours": {"Fr": "10 Se at 3.74 to 4.15 Å and 4 Mn (2 at 4.00 and 2 at 4.02 Å)", "Mn": "4 Se (2 at 2.39 and 2 at 2.40 Å) [MnSe₄, with angles of 98, 99 and 135°]", "Se": "2 Mn at 2.39 and 2.40 Å (82° apart) and 5 Fr at 3.74 to 4.15 Å"}, "shortest_distances_of_other_pairs_Å": {"Mn–Mn": 3.14}, "lowest_mixture_of_other_formulas": [{"formula": "Fr2Mn3Se4", "space_group": "Ibam", "share_of_atoms": 0.75, "formation_energy_eV_per_atom": -1.201, "structure_is_by_analogy": true}, {"formula": "Fr2Se5", "space_group": "P2_12_12_1", "share_of_atoms": 0.146, "formation_energy_eV_per_atom": -0.707, "structure_is_by_analogy": true}, {"formula": "Fr2Se3", "space_group": "Cmc2_1", "share_of_atoms": 0.104, "formation_energy_eV_per_atom": -0.955, "structure_is_by_analogy": true}], "energy_above_that_mixture_meV_per_atom": 55}, "structure": {"cell": {"a": 6.992, "b": 13.572, "c": 6.278, "beta": 116.19}, "sites": [["Fr", "4e", 0, 0.1429, 0.25], ["Mn", "4e", 0, 0.5004, 0.25], ["Se", "8f", 0.1446, 0.3846, 0.0723]], "relaxed_in": "r²SCAN+rVV10", "before_relaxation": {"source": "a guess, made by putting other elements into a known structure and scaling its cell", "space_group": "C2/c", "cell": {"a": 8.249, "b": 12.317, "c": 5.955, "beta": 110.5}, "sites": [["Fr", "4e", 0, 0.151, 0.25], ["Mn", "4e", 0, 0.5029, 0.25], ["Se", "8f", 0.1975, 0.4134, 0.1005]]}}, "notes_on_the_results": {"notes": ["The crystal's relaxation moved far from the starting structure.", "Through its 4 Se, Mn shares edges with 2 Mn. That count leaves out Fr.", "The formation energy is relative to bcc Fr (a calculated form, as the solid has never been made), antiferromagnetic δ-Mn (lower in r²SCAN+rVV10 than its usual form) and trigonal Se.", "No other structure of this formula was found to lie lower."]}, "run_times": {"relaxation_and_ground_state": ["r²SCAN+rVV10 single point (8 atoms, 36 k-points, spin-polarised): 71 s on 4 vCPUs (Intel Xeon).", "r²SCAN+rVV10 single point, 33 runs (spin-polarised): from 27 s (8 atoms, 162 k-points, light settings) to 4.7 min (32 atoms, 84 k-points, light settings) on 16 vCPUs (Intel Xeon), summing to 36 min.", "r²SCAN+rVV10 relaxation, 6 runs (spin-polarised): from 3.9 min (8 atoms, 150 k-points, 8 steps) to 15 min (16 atoms, 75 k-points, 14 steps) on 16 vCPUs (Intel Xeon), summing to 48 min.", "r²SCAN+rVV10 single point with band energies, 4 runs (16 atoms, spin-polarised): from 65 s (24 k-points, bands at 12 k-points) to 2.5 min (90 k-points, bands at 151 k-points) on 16 vCPUs (Intel Xeon), summing to 6.2 min.", "r²SCAN+rVV10+SOC single point with band energies (16 atoms, 24 k-points, bands at 12 k-points): 6.2 min on 16 vCPUs (Intel Xeon).", "Together these used 26 vCPU-hours."]}}